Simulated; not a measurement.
{"formula": "KAg2Sb2", "space_group": "C2/m", "property": "plasma frequency and Fermi velocity", "method": {"name": "r²SCAN+rVV10", "program": "The DFT code and BoltzTraP2 26.3.1", "known_error": "In our tests on 28 metals, its plasma frequencies missed the measured ones by 13% in the median and were mostly too high, most of all in the magnets Fe and FeSn, at 1.7 and 2.6 times the measured."}, "notes": ["BoltzTraP2 interpolated the bands from 440 irreducible k-points. The sums over the Fermi surface are at 300 K, without spin–orbit coupling. The plasma frequency is Drude's, unscreened. All electrons are taken to have one mean free path λ, which isn't calculated. Correlations that make electrons heavier are left out."], "caution": "The crystal's structure or ground state is in some doubt; see the notes after the results.", "values": {"plasma_frequency_eV": 3.77, "rms_fermi_velocity_1e5_m_per_s": 7.04, "resistivity_times_mean_free_path_1e-16_ohm_m2": 24.9, "lowest_plasma_frequency_eV": 3.21, "highest_plasma_frequency_eV": 4.06, "resistivity_times_mean_free_path_along_best_axis_1e-16_ohm_m2": 21.0, "resistivity_times_mean_free_path_along_worst_axis_1e-16_ohm_m2": 32.3}, "structure": {"cell": {"a": 12.27, "b": 4.725, "c": 4.864, "beta": 110.97}, "sites": [["K", "2a", 0, 0, 0], ["Ag", "4i", 0.2486, 0, 0.8114], ["Sb", "4i", 0.3768, 0, 0.4192]], "relaxed_in": "r²SCAN+rVV10", "starting_structure": "a guess, made by putting other elements into another crystal's structure, and relaxing or resizing it with learned potentials"}, "ground_state": {"method": "r²SCAN+rVV10", "program": "dft", "energy_above_hull_meV_per_atom": 0, "magnetic_order": "none"}, "notes_on_the_results": {"notes": ["The plasma frequency is 4.06 eV at 22° from [101], 3.97 along b and 3.21 at 24° from c, with a root mean square of 3.77. On their own k-mesh, these sums have 0.29 states per eV and atom at the Fermi level.", "The resistivity times λ is 21.0 × 10⁻¹⁶ Ω m² at 22° from [101], 23.9 along b and 32.3 at 24° from c, with a harmonic mean of 24.9.", "The remaining notes are on the crystal's structure and ground state.", "Learned potentials relaxed some other structures of this formula and put them higher, and DFT didn't calculate them, so one may still be lower."]}, "run_times": {"this_property": ["r²SCAN+rVV10 single point with band energies, 3 runs (5 atoms, 384 k-points): from 8 s (bands at 440 k-points) to 14 s (bands at 164 k-points) on 16 vCPUs (Intel Xeon), summing to 35 s.", "BoltzTraP2, band interpolation and Boltzmann transport, 2 runs (5 atoms, 2 bands): 4 s (164 irreducible k-points) and 5 s (440 irreducible k-points) on 4 vCPUs (Intel Xeon).", "Together these used 9.9 vCPU-minutes."]}}